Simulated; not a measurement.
{"formula": "Ca10(AsO4)6S", "space_group": "P-3", "property": "Bader charges", "method": {"name": "r²SCAN, with Bader's analysis of the density", "program": "our DFT code", "known_error": "In our tests on over 100 crystals, our DFT code's and VASP's mean charges of an element differed by 0.01 e in the median, and by about 0.3 e at most, in perchlorates, where our DFT code's match a calculation with all the electrons."}, "notes": ["A Bader charge is not an oxidation state: in a salt it's usually smaller, and in an alloy it also counts how the atoms share the space.", "Our own script averages the atoms' charges, and gives any maximum of the density on a bond between two like atoms of a non-metal or metalloid to those atoms.", "The remaining notes are on the crystal's structure and ground state.", "The gap in r²SCAN is typically 20 to 30% too narrow, by our tests."], "values": {"mean_charges_e": {"Ca": 1.64, "As": 2.8, "O": -1.32, "S": -1.52}, "mean_basin_volumes_Å3": {"Ca": 12.4, "As": 7.4, "O": 15.1, "S": 36.7}}, "structure": {"cell": {"a": 9.72, "c": 6.968}, "sites": [["Ca", "2d", "1/3", "2/3", 0.0007], ["Ca", "2d", "1/3", "2/3", 0.5165], ["Ca", "6g", 0.017, 0.2576, 0.7466], ["As", "6g", 0.0246, 0.3986, 0.2511], ["O", "6g", 0.0695, 0.2911, 0.4031], ["O", "6g", 0.1019, 0.3989, 0.0352], ["O", "6g", 0.1154, 0.5936, 0.3126], ["O", "6g", 0.1751, 0.689, 0.7493], ["S", "1a", 0, 0, 0]], "relaxed_in": "r²SCAN", "starting_structure": "a guess, made by putting other elements into another crystal's structure, and relaxing or resizing it with learned potentials"}, "ground_state": {"method": "r²SCAN", "program": "our DFT code", "energy_above_hull_meV_per_atom": 0, "magnetic_order": "none"}, "run_times": {"this_property": ["Our DFT code, r²SCAN single point with Bader charges (41 atoms, 72 k-points): 22 s on 16 vCPUs (AMD EPYC)."]}}